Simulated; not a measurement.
{"formula": "Ba4Bi3SbO12", "space_group": "C2/m", "property": "orbital make-up of the electronic states", "method": {"name": "r²SCAN, with Löwdin's projections of the states", "program": "our DFT code", "known_error": "In our tests on 61 crystals, our DFT code and VASP agreed within 0.05 eV on a centre and 1 point on a share nine times in ten, but another choice of orbitals often changes a share by 10 to 60% of itself, and typically moves a centre by 0.1 eV, or by 0.3 for an early metal's d and 0.7 for a metal's p."}, "notes": ["Our DFT code projects the states on free atoms' orbitals, made orthogonal by Löwdin's method, and our own script averages over energy, so counts and shares are approximate.", "A shell's centre is the mean energy of the middle 80% of its filled states, over all its element's atoms, and its marks are the means around their 10% and 90% points. Its count includes its share of the bonds, so a formally empty shell has one too.", "What a shell has below the lowest energy that is counted, as in the 2s bands of N, O and F, is left out, so its count can be short.", "Energies are from the valence-band top, and states are counted down to −12 eV, or −17 for Ba 5p, Bi 6s and Sb 5s. A shell may have gaps between its marks, so its centre is a mean and needn't be a level. Weight in a distant band can pull a mark far out, and the centre too.", "The shares of the highest filled and the lowest empty state are means over any states that are degenerate with them. Those within 0.3 eV can differ, since a flatter band nearby can outweigh that state.", "The rest of the states lies in shells that aren't named, such as most elements' outer s, or in no orbital, as between the atoms. Most metals' empty p shells aren't projected on, so their neighbours' counts and shares take in part of that weight.", "The empty d shell of Ba is projected on for the shares, and not for the counts.", "The d shell of Ba is wide enough to take in part of the neighbours' states, so its weight in the filled states can be too high.", "These states are calculated without spin–orbit coupling, which would split Ba 5p, Bi 6p and Sb 5p."], "values": {"filled_shells": {"Ba 5p": {"electrons_per_atom": 5.9, "centre_eV": -11.8, "lower_mark_eV": -12.0, "upper_mark_eV": -11.3}, "Bi 6s": {"electrons_per_atom": 1.5, "centre_eV": -8.62, "lower_mark_eV": -11.1, "upper_mark_eV": -0.8}, "Bi 6p": {"electrons_per_atom": 1.2, "centre_eV": -4.67, "lower_mark_eV": -7.3, "upper_mark_eV": -2.8}, "Sb 5s": {"electrons_per_atom": 0.7, "centre_eV": -8.33, "lower_mark_eV": -10.4, "upper_mark_eV": -5.5}, "Sb 5p": {"electrons_per_atom": 1.1, "centre_eV": -5.02, "lower_mark_eV": -6.8, "upper_mark_eV": -2.9}, "O 2p": {"electrons_per_atom": 5.2, "centre_eV": -2.76, "lower_mark_eV": -5.9, "upper_mark_eV": -1.5}}, "shares_within_0.3_eV_of_the_valence_band_top_percent": {"O 2p": 72, "Bi 6s": 21, "Bi 6p": 1, "Sb 5p": 1, "Ba 5d": 1, "the rest": 4}, "shares_within_0.3_eV_of_the_conduction_band_bottom_percent": {"O 2p": 44, "Bi 6s": 25, "Bi 6p": 18, "Sb 5s": 2, "Ba 5d": 1, "the rest": 9}, "shares_of_the_highest_filled_state_percent": {"O 2p": 74, "Bi 6s": 22, "Ba 5d": 1, "the rest": 3}, "shares_of_the_lowest_empty_state_percent": {"O 2p": 40, "Bi 6s": 24, "Bi 6p": 21, "Sb 5s": 4, "Ba 5d": 1, "the rest": 10}}, "structure": {"cell": {"a": 10.55, "b": 6.095, "c": 10.618, "beta": 108.92}, "sites": [["Ba", "4i", 0.1297, 0, 0.3831], ["Ba", "4i", 0.3763, 0, 0.1275], ["Bi", "2a", 0, 0, 0], ["Bi", "4i", 0.2473, 0, 0.7482], ["Sb", "2d", 0, 0.5, 0.5], ["O", "4i", 0.0832, 0, 0.843], ["O", "4i", 0.4129, 0, 0.6421], ["O", "8j", 0.1295, 0.2682, 0.5986], ["O", "8j", 0.139, 0.2436, 0.1005]], "relaxed_in": "r²SCAN", "starting_structure": "a guess, made by putting other elements into another crystal's structure, and relaxing or resizing it with learned potentials"}, "ground_state": {"method": "r²SCAN", "program": "our DFT code", "energy_above_hull_meV_per_atom": 2, "magnetic_order": "none"}, "notes_on_the_results": {"notes": ["The highest energy at which Ba 5p holds most of the states is −11.58 eV, with no empty range between that and the next filled states.", "The remaining notes are on the crystal's structure and ground state.", "At its size, the gap in r²SCAN is typically 20 to 40% too narrow, by our tests, and can be under half the real one."]}, "run_times": {"this_property": ["Our DFT code, r²SCAN single point with density of states, 2 runs (20 atoms, 108 k-points, 726-point k-mesh for the density of states): 56 to 60 s each on 16 vCPUs (AMD EPYC).", "Of these, the runs added for the analysis of the shells (methods run: r²SCAN) used 15 vCPU-minutes.", "Of these, the runs added for the analysis of the band edges (methods run: r²SCAN) used 16 vCPU-minutes.", "A calculation may also rest on runs that weren't added for it."]}}